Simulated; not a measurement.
{"formula": "SiAsPo3", "space_group": "R-3", "property": "plasma frequency and Fermi velocity", "method": {"name": "r²SCAN+rVV10", "program": "The DFT code and BoltzTraP2 26.3.1", "known_error": "In our tests on 28 metals, its plasma frequencies missed the measured ones by 13% in the median and were mostly too high, most of all in the magnets Fe and FeSn, at 1.7 and 2.6 times the measured."}, "notes": ["The remaining notes are on the crystal's structure and ground state.", "Nearly all the compounds of Po from which the hull is built are copies of like elements' compounds, so a missing competing phase is likelier than usual."], "caution": "Some of these results are doubtful; see the notes after them.", "structure": {"cell": {"a": 7.189, "c": 21.236}, "sites": [["As", "6c", 0, 0, 0.1674], ["Si", "6c", 0, 0, 0.446], ["Po", "18f", -0.0026, 0.3494, 0.5897]], "relaxed_in": "r²SCAN+rVV10", "starting_structure": "a guess, made by putting other elements into a known structure and scaling its cell"}, "values": {"plasma_frequency_eV": null, "rms_fermi_velocity_1e5_m_per_s": null, "resistivity_times_mean_free_path_1e-16_ohm_m2": null}, "ground_state": {"method": "r²SCAN+rVV10", "program": "dft", "energy_above_hull_meV_per_atom": 131, "magnetic_order": "none"}, "notes_on_the_results": {"notes": ["BoltzTraP2 interpolated the bands from 2622 irreducible k-points. The sums over the Fermi surface are at 300 K, without spin–orbit coupling. The plasma frequency is Drude's, unscreened. All electrons are taken to have one mean free path λ, which isn't calculated. Correlations that make electrons heavier are left out. The figures below failed a check, so they are only a guide, and aren't given as values.", "The plasma frequency is 0.28 eV in the ab plane and 0.26 along c, with a root mean square of 0.28. The root-mean-square velocity is 4.57 × 10⁵ m/s. On their own k-mesh, these sums have 0.004 states per eV and atom at the Fermi level.", "The resistivity times λ is 3700 × 10⁻¹⁶ Ω m² in the ab plane and 4200 along c, with a harmonic mean of 3900. A product of over 999 isn't given as a value, since it is only rough, and the k-mesh's noise can make it far too low.", "With under 0.02 states per eV and atom at the Fermi level the sums are unsure, since the k-meshes may miss or misjudge such small pockets of carriers.", "The remaining notes are on the crystal's structure and ground state.", "The ground state's bands, in r²SCAN+rVV10, touch or overlap only slightly, and that functional can close a real gap."]}, "run_times": {"this_property": ["r²SCAN+rVV10 single point with band energies, 10 runs (10 atoms, 81 k-points): from 14 s (bands at 43 k-points) to 2.4 min (bands at 1,311 k-points) on 16 vCPUs (Intel Xeon), summing to 11 min.", "BoltzTraP2, band interpolation and Boltzmann transport, 5 runs (10 atoms, 2 bands): from 2 s (43 irreducible k-points) to 30 s (2,622 irreducible k-points) on 4 vCPUs (Intel Xeon), summing to 41 s.", "Together these used 3.0 vCPU-hours."]}}